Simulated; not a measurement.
{"series": "Adsorption of AlCl3 on the Cl-ended (100) faces of Si and Ge", "what_changes": "the share of Ge", "about": "These values are gathered from the members' own records, and the series may have further members that aren't given here. A pair of members is compared in the methods that have both. The methods disagree on it if two put it in opposite orders, each by more than any stated margin, and it's otherwise too close to tell if one is within that margin. Signs are counted likewise. A percentage is null where the mean size is within the margin. Agreement between methods doesn't show that they're right.", "quantities": [{"quantity": "adsorption energy, in eV", "methods_and_checks": ["Plane-wave PAW DFT, with one adsorbate in a periodic slab's cell. A learned potential proposed the poses, r²SCAN+rVV10 relaxed the best, and the other functionals took its lowest structure, which they relaxed again on metals and left as it was elsewhere, so another form may be lower in them. Each value is for the lowest structure found in which the adsorbate stays whole, counted from the clean slab and the free adsorbate, and is negative for binding. A member that reacted in every start, or in effect in its lowest structure, is missing. Reactions weren't searched for and no barrier was calculated, so a member with no remark on a lower product may be only metastable too. Members can also differ in their cell, as each one's coverage shows, and unlike surfaces in their slab's thickness and in how fully they're ended."], "members": [{"member": "Si(100)-(2×1), with one Cl on each dimer atom", "note": "0.8 per nm²; Al bonded to the surface's Cl at 2.56 Å; counted from the monomer, though its vapour can be largely dimers; its class is unchecked against measurements", "r²SCAN+rVV10": -0.48, "rev-vdW-DF2": -0.41, "RPBE-D3": -0.33, "HSE06-D3": -0.57, "ωB97M-V": -0.5}, {"member": "Si₀.₅Ge₀.₅(100)-(2×1), with one Cl on each dimer atom", "note": "0.8 per nm²; Al bonded to the surface's Cl at 2.36 Å; counted from the monomer, though its vapour can be largely dimers; its class is unchecked against measurements", "r²SCAN+rVV10": -0.62, "rev-vdW-DF2": -0.55, "RPBE-D3": -0.41, "HSE06-D3": -0.7, "ωB97M-V": -0.66}, {"member": "Ge(100)-(2×1), with one Cl on each dimer atom", "note": "0.8 per nm²; Al bonded to the surface's Cl at 2.53 Å, reaching below the outermost atoms; counted from the monomer, though its vapour can be largely dimers; its class is unchecked against measurements", "r²SCAN+rVV10": -0.83, "rev-vdW-DF2": -0.68, "RPBE-D3": -0.38, "HSE06-D3": -0.98, "ωB97M-V": -1.05}], "agreement": {"margin": 0.05, "all methods": {"on_each_member's_sign": {"agree": 3, "disagree": 0}, "on_each_pair's_order": {"agree": 1, "disagree": 0, "too_close_to_tell": 2}}, "rev-vdW-DF2 against r²SCAN+rVV10": {"on_each_member's_sign": {"agree": 3, "disagree": 0}, "on_each_pair's_order": {"agree": 3, "disagree": 0}, "mean_difference": 0.0967, "mean_absolute_difference_as_percent_of_the_mean_size": 15.0, "mean_absolute_difference_in_changes_between_members_as_percent_of_their_mean_size": 22.9}, "RPBE-D3 against r²SCAN+rVV10": {"on_each_member's_sign": {"agree": 3, "disagree": 0}, "on_each_pair's_order": {"agree": 1, "disagree": 0, "too_close_to_tell": 2}, "mean_difference": 0.27, "mean_absolute_difference_as_percent_of_the_mean_size": 42.0, "mean_absolute_difference_in_changes_between_members_as_percent_of_their_mean_size": 85.7}, "HSE06-D3 against r²SCAN+rVV10": {"on_each_member's_sign": {"agree": 3, "disagree": 0}, "on_each_pair's_order": {"agree": 3, "disagree": 0}, "mean_difference": -0.107, "mean_absolute_difference_as_percent_of_the_mean_size": 16.6, "mean_absolute_difference_in_changes_between_members_as_percent_of_their_mean_size": 20.0}, "ωB97M-V against r²SCAN+rVV10": {"on_each_member's_sign": {"agree": 3, "disagree": 0}, "on_each_pair's_order": {"agree": 3, "disagree": 0}, "mean_difference": -0.0933, "mean_absolute_difference_as_percent_of_the_mean_size": 14.5, "mean_absolute_difference_in_changes_between_members_as_percent_of_their_mean_size": 57.1}}}]}